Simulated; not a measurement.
{"title": "Diffusion of Cd through ZrSi₂, as an interstitial", "series": ["Cd in silicides, between the sites", "Guests in ZrSi₂, between the sites"], "method": "Plane-wave PAW DFT in our DFT code, in a neutral periodic cell of the ideal crystal, of fixed size, at 0 K, with no zero-point energy or spin–orbit coupling. The learned potential PET-MAD-S 1.6 proposed starting structures, and gives none of the values. r²SCAN relaxed them with quicker settings: a 2×2×2 k-mesh, a smearing of 0.2 eV, coarser grids, larger cores for a host's late metals, and plane waves that fade out around 390 eV. r²SCAN's energies are single points at those structures, on a 5×5×5 mesh (interpolated from a coarser one) with that cutoff at 390 eV and a search for lower electronic and magnetic states, and are extrapolated from a smearing of 0.1 eV to none. PBEsol, RPBE and optB86b-vdW gave single points on the coarse mesh, with spin only where r²SCAN has moments and with those structures stretched to each one's own lattice, and take r²SCAN's correction for the mesh.", "search": "The potential found 14 forms and tried 83 paths between them. r²SCAN then made 14 relaxations, screened the saddles that could matter by single points, and made 11 climbing-image elastic bands, from bent starts. No saddle's vibrations were calculated. The search lets the guest push out a host atom that stays near, but adds no other defect to the ideal crystal. This is diffusion through the perfect lattice, while in a real film grain boundaries are often much faster.", "definitions": "The migration barrier is the highest saddle of the lowest path found on which the guest can travel without end, over the defect's lowest form. The highest saddle over the guest's own element is the solution energy plus the barrier. The guest comes from hexagonal close-packed Cd. A relaxation volume is by how much the defect would swell the crystal at a fixed shape (which the bulk modulus also assumes), and directions are on the conventional cell's three axes.", "known_errors": "Interstitials' barriers in compounds haven't been checked against measurements. In tests, a final mesh 1.6 times as dense moved 9 barriers by 0.01 eV on average (0.4% of their size, and 0.03 eV at most), and 21 vacancies' formation energies by 0.03 eV on average (1.4% of their size, and 0.13 eV at most). Cells of twice the size moved 14 barriers by 0.09 eV on average (3.0% of their size, and 0.39 eV at most), and 12 vacancies' formation energies by 0.07 eV on average (2.3% of their size, and 0.29 eV at most). VASP in our DFT code's place moved 7 barriers by 0.01 eV on average (0.3% of their size, and 0.02 eV at most), and 4 vacancies' formation energies by 0.01 eV on average (0.3% of their size, and 0.02 eV at most). The search can miss a lower path or form. Of 53 routes that a test searched again, twice as hard and with other potentials, 4 ended with a saddle or a resting form over 0.1 eV lower, and 2 with one that much higher, by up to 23% of the barrier. ", "host": {"name": "ZrSi₂", "structure": "ZrSi₂ type (C49)", "space_group": "Cmcm (63)", "r²SCAN lattice constants, Å": [3.688, 14.868, 3.666], "r²SCAN bulk modulus, GPa": 133, "supercell": "120 sites, at least 13.93 Å from their images", "formation energy, eV per atom": {"r²SCAN": -0.66, "PBEsol": -0.76, "RPBE": -0.63, "optB86b-vdW": -0.67}, "r²SCAN mean Bader charges, e": {"Zr": 1.44, "Si": -0.72}, "r²SCAN chemical potentials, in eV from the pure elements'": {"Zr-rich (where Si vacancies cost nothing)": {"Zr": -0.4, "Si": -0.79}, "Si-rich": {"Zr": -1.99, "Si": 0.0}}}, "values": {"migration barrier, eV": {"r²SCAN": 1.06, "PBEsol": 1.09, "RPBE": 1.02, "optB86b-vdW": 1.05}, "solution energy, eV": {"r²SCAN": 3.81, "PBEsol": 3.73, "RPBE": 3.83, "optB86b-vdW": 3.83}, "highest saddle over the guest's own element, eV": {"r²SCAN": 4.86, "PBEsol": 4.82, "RPBE": 4.85, "optB86b-vdW": 4.88}, "directions": "That barrier is for travel along [0 0 1] or any equivalent.", "migration barrier within the (0 1 0) plane or any equivalent, eV": {"r²SCAN": 1.11, "PBEsol": 1.11, "RPBE": 1.06, "optB86b-vdW": 1.08}, "migration barrier in all three dimensions (an upper bound), eV": {"r²SCAN": 3.33, "PBEsol": 3.38, "RPBE": 3.14, "optB86b-vdW": 3.33}, "agreement": "r²SCAN, PBEsol, RPBE and optB86b-vdW put the migration barrier from 1.02 to 1.09 eV, a spread of 7% of r²SCAN's value."}, "rates": {"about": "Each is log₁₀ of a rate in s⁻¹, as ν exp(−E/kT) with that functional's energy. ν is 3.3 THz, the frequency in a sine-shaped well of the limiting hop's r²SCAN height, length and mass. That leaves out the entropy and the number of equivalent hops, which can add two or more decades, and an error of 0.1 eV is 0.75 decades at 400 °C.", "one interstitial's passages over the highest saddle": {"100 °C": {"r²SCAN": -1.8, "PBEsol": -2.2, "RPBE": -1.2, "optB86b-vdW": -1.6}, "400 °C": {"r²SCAN": 4.6, "PBEsol": 4.4, "RPBE": 4.9, "optB86b-vdW": 4.7}, "800 °C": {"r²SCAN": 7.5, "PBEsol": 7.4, "RPBE": 7.7, "optB86b-vdW": 7.6}}}, "the lowest form, in r²SCAN": {"form": "The guest is on a site of Si, 0.3 Å from its centre. An atom of Si (2.4 Å from the guest) lies off the sites, 2.3 Å from an atom of Si.", "guest's nearest atoms' distances, Å": {"Si": [2.42, 2.57, 2.57, 3.0, 3.0], "Zr": [2.74, 2.97, 2.97, 3.0]}, "guest's Bader charge, e": -0.25, "guest's Bader volume, Å³": 17.8, "guest's moment, μB": 0.0, "relaxation volume, Å³": 21.4, "atoms around the guest (x y z from it, Å)": "Si 0.00 1.04 2.19; Si -1.95 0.07 -1.66; Si 1.95 0.07 -1.66; Zr 0.00 -2.16 -1.68; Zr -1.88 2.29 0.32; Zr 1.88 2.29 0.32; Si -2.12 0.04 2.12; Si 2.12 0.04 2.12; Zr 0.00 -2.02 2.21; Si 1.81 -2.80 0.28; Si -1.81 -2.80 0.28; Si 0.00 3.03 -1.53; Si 0.00 0.09 -3.41"}, "the highest saddle, in r²SCAN": {"on a hop in which": "the guest moves 1.79 Å and an atom of Si moves 1.75 Å", "guest's nearest atoms' distances, Å": {"Si": [2.4, 2.4, 2.57, 2.59, 2.63], "Zr": [2.88, 2.88, 2.88]}, "guest's Bader charge, e": -0.38, "guest's Bader volume, Å³": 17.5, "guest's moment, μB": 0.0, "relaxation volume, Å³": 26.2, "atoms around the guest (x y z from it, Å)": "Si 2.25 0.69 -0.49; Si -2.25 0.69 -0.49; Si 0.00 -2.54 -0.44; Si 0.00 0.03 2.59; Si 0.00 0.65 -2.55; Zr 1.93 -1.58 1.43; Zr 0.00 2.83 -0.53; Zr -1.93 -1.58 1.43; Zr 1.85 -1.51 -2.28; Zr -1.85 -1.51 -2.28"}, "path": {"about": "Energies here are r²SCAN's with the quicker settings, over form A, which is the lowest with the final ones. These hops can be repeated without end, and each round advances the guest by 3.67 Å along [0 0 1] on average.", "forms": {"A": {"energy, eV": 0.0, "form": "The guest is on a site of Si, 0.3 Å from its centre. An atom of Si (2.4 Å from the guest) lies off the sites, 2.3 Å from an atom of Si."}, "B": {"energy, eV": 0.54, "form": "The guest lies off the sites, 2.0 Å from the nearest."}, "C": {"energy, eV": 0.03, "form": "The guest is on a site of Si, 0.05 Å from its centre. An atom of Si (4.3 Å from the guest) lies off the sites, 2.32 Å from an atom of Si."}}, "hops": [{"from": "A", "to": "B", "in which": "the guest moves 1.79 Å and an atom of Si moves 1.75 Å", "top, eV": 1.04}, {"from": "B", "to": "A", "in which": "the guest moves 1.79 Å and an atom of Si moves 1.75 Å", "top, eV": 1.04}, {"from": "A", "to": "C", "in which": "an atom of Si moves 1.89 Å and an atom of Si moves 1.83 Å", "top, eV": 0.92}, {"from": "C", "to": "C", "in which": "an atom of Si moves 1.78 Å and an atom of Si moves 1.78 Å", "top, eV": 0.92}, {"from": "C", "to": "A", "in which": "an atom of Si moves 1.89 Å and an atom of Si moves 1.83 Å", "top, eV": 0.92}]}, "run_times": ["r²SCAN relaxation of the perfect supercell, in our DFT code (120 atoms): 83 s on 16 vCPUs (AMD EPYC).", "r²SCAN single points at the full cutoff, on the fine mesh with a search for lower electronic states, and on the coarse mesh, in our DFT code, 9 runs (120 to 121 atoms): 25 to 34 s each on one H100.", "single points in PBEsol, RPBE, optB86b-vdW, in our DFT code, 2 runs (120 to 121 atoms): 9 to 35 s each on one H100.", "relaxations of a reference crystal or molecule in each functional, in our DFT code, 8 runs (2 to 8 atoms): 5 to 55 s each on 8 vCPUs (AMD EPYC, AMD EPYC 9755, Intel Xeon 6975P-C).", "a search for forms and paths with the learned potential PET-MAD-S 1.6, which only proposes structures (121 atoms): 1,305 s on 8 vCPUs (AMD EPYC).", "a stretch of the search for the lowest path, which is many r²SCAN relaxations and elastic bands, in our DFT code (121 atoms): 216 s on one H100."]}